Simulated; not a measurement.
{"film": "amorphous InGaZnO₄", "defect": "an oxygen vacancy", "series": "Oxygen vacancies in amorphous InGaZnO₄, from site to site", "method": "Plane-wave PAW DFT in our DFT code, at the one k-point (¼, ¼, ¼) and at the film's own fixed lattice. r²SCAN found the structures, with the middle of a smooth cutoff at 330 eV in the searches and then at 540 eV. HSE06, DD-PBE0 and HISS are single points at those structures, at 510 eV. DD-PBE0 has 1/ε∞ = 0.276 of exact exchange, by the film's calculated ε∞, and HISS is a double range-separated hybrid. An even number of electrons was relaxed without spin, and then tested for a lower magnetic state in r²SCAN, but in the hybrids only at saddles with a narrow gap. \"HSE06, relaxed\" is no single point, but has each structure converged again in HSE06. At each charge DFT relaxed starting structures about the site, and for a full shell that stayed there a learned potential proposed more. The lowest form at the site was taken, which needn't be the lowest in the cell. Where hops were searched, it then settled, step by step, into any lower minimum that it reaches with its electrons kept, either over less than 0.2 eV or, if that minimum is no hop away, by a way no higher than its lowest hop. Values are for the settled form unless they say otherwise. A vacancy lies at that O site of the perfect film which is left over when all O are matched to those by the least movement, so it can move while trapped electrons stay on some of the same metals. An ionised one often settles at another site, and its main level then includes that move. Annealing, which wasn't done, would let an ionised one find lower sites and the glass close up further about it, and so raise its levels. A hop moves an O or H by over 1.5 Å to another site, or changes what an H is bonded to. It keeps any trapped electrons at every minimum and saddle on its way, and in r²SCAN has a barrier back of at least 0.15 eV. Its barrier is r²SCAN's highest saddle over the start, with no zero-point energy or correction for images. Where it has several, those within 0.1 eV of that one were tested too, and some lower ones, as where its prefactor is large. Its rate adds the waiting time over any of them that lengthens the wait by a quarter or more in some method. An untested one may still be the slowest. A rate is along that one way, and counts no time in any minimum but the start. A hop's end may fall further. A single hop may be undone, so these aren't the activation energies of diffusion. Climbing-image nudged elastic bands (NEBs) ran towards the likeliest neighbouring minima. A saddle was sought at each hump, and any that converged was relaxed down both sides, until saddles, or NEBs with no hump, joined the two ends, or a few rounds had run. The lowest hops found are given, with each sort of end in turn. Rates are from harmonic transition-state theory with quantum modes and no thermal expansion, times Skodje and Truhlar's tunnelling factor for a parabolic barrier. A prefactor is one saddle's rate divided by exp(−barrier/kT), so it includes the zero-point energy, which the barrier leaves out. Every method's rate has r²SCAN's prefactor, in which any other mode within 15 cm⁻¹ of zero counts as 15. The modes are the whole cell's, at the lower cutoff. Structures and charges are r²SCAN's. In, Ga and Zn count as bonded to O within 2.65, 2.35 and 2.5 Å, and to H within 2.45, 2.2 and 2.25. A bond to O is broken or made if it passes that by 0.15 Å on both sides. Coordinates are in Å from the O, the vacant site, the H or the middle of two H.", "film's_making": "The film is modelled by 8 cubic, periodic and stoichiometric cells of 168 atoms, with no surface and no hydrogen of their own. A learned potential cooled each from a melt, at 10 K/ps from 1,900 to 700 K, at no pressure. r²SCAN relaxed the cells to zero pressure, though a cube keeps a shear stress of about 1 GPa, and aged them: it put a vacancy (neutral, and +2) or a proton at each O, or a hydride beside each metal atom, relaxed, undid that and relaxed again, and kept any form that was over 0.04 eV lower with no O–O or metal–metal bond. A wider search can still find lower ones. A sputtered or ALD film isn't made so, and its structure may differ.", "known_errors": "At 34 sites r²SCAN's search was repeated with twice the effort and another seed. Of their 50 lowest barriers, 37 stayed within 0.05 eV. The rest moved by a median of 24%, and three several-fold, mostly as the defect began in another form. At the full cutoff and with opposite finite differences, 12 hops' r²SCAN prefactors moved by 0.08 of a decade (root mean square; 20%), but the harmonic approximation itself wasn't tested. Converged again in cells eight times as large, in r²SCAN at the lower cutoff, 61 barriers moved by 0.10 eV (root mean square; 12% of their mean), and most where the defect rearranges the film widely. Nine more had saddles whose filled level lay over r²SCAN's conduction edge or within 0.3 eV of it, and at least four of those ionised. Even with their electrons kept at the defect, the nine fell by 25% on average (17% in HSE06 at those structures), and two by over 75%. At the same structures, 31 r²SCAN barriers differed in VASP by 0.05 eV (root mean square; 6%). Against the RPA at the same structures, 36 barriers of defects with H were on average 12% lower in r²SCAN, and 7 to 8% in HSE06 and DD-PBE0, while HISS's scattered by 12%. For 24 of bare vacancies, the root mean square difference was 5% in HSE06 and DD-PBE0, 10% in r²SCAN and 14% in HISS. ", "lab_check": "We found no measured barrier or rate that is known to be this defect's, so these values are unchecked. Models of films' anneals and transistors' drift that were built on like calculations have missed their tests against measurements.", "cell": {"atoms": "In24 Ga24 Zn24 O96", "side_Å": 12.75, "film's_density_g/cm³": 5.84}, "site": "cell 6, site 92 (In2GaZn), an O that was chosen at random, apart from its cell's others", "charges": [{"charge": "+2", "start": {"vacant_O_site_in_the_perfect_film,_which_isn't_the_chosen_one": {"its_metals_(and_how_many_O_each_has)": "Ga at 2.04 Å (5 O), Ga at 2.08 Å (5 O), In at 2.09 Å (6 O), In at 2.20 Å (6 O)", "Bader_charge_e": -1.31, "electron's_potential_energy_over_the_mean_at_O_eV": 0.31}}, "search": "36 relaxations at neighbouring places, 97 NEBs and 95 saddles", "hops": [{"hop": "the vacancy moves", "saddles_on_the_way": 1, "at_the_highest": "a rearrangement on the way", "film's_change": {"furthest_move": "O by 1.72 Å", "move_over_0.5_Å": "3 O and 1 In", "bonds_broken": "3 In–O, 1 Ga–O and 1 Zn–O", "bonds_made": "3 In–O and 2 Ga–O"}, "saddle": {"its_unstable_mode_moves_most": "O", "moving_O's_metals": "Zn at 1.84 Å (3 O), Zn at 2.02 Å (4 O), In at 2.16 Å (6 O)", "atoms_within_3.5_Å_of_the_moving_O_xyz": "O 0.00 0.00 0.00; Zn 0.87 -1.14 -1.16; Zn -1.57 1.08 -0.68; In -0.05 1.10 1.85; Ga 2.31 1.21 -0.27; In -1.98 -1.80 0.75; O -1.82 -0.26 2.20; O 2.34 0.04 -1.75; O -1.72 2.17 1.00; O -0.61 2.30 -1.77; O -2.88 -0.42 -0.72; O 1.79 2.06 1.38; O -0.31 -2.93 1.14; O 1.54 -1.24 2.64", "imaginary_wavenumber_cm⁻¹": 137}, "end": {"metals_about_the_emptied_site": "In2Zn2"}, "end_over_the_start_eV": {"r²SCAN": 0.47, "HSE06": 0.54, "DD-PBE0": 0.56, "HISS": 0.65, "HSE06, relaxed": 0.55}, "barrier_eV": {"r²SCAN": 0.64, "HSE06": 0.72, "DD-PBE0": 0.75, "HISS": 0.85, "HSE06, relaxed": 0.72}, "barrier's_range_across_methods": {"eV": 0.21, "percent_of_their_mean": 29}, "zero-point_change_eV": -0.05, "rates": {"100 °C": {"prefactor_THz": 65.0, "log10_of_the_rate_per_second": {"r²SCAN": 5.2, "HSE06": 4.1, "DD-PBE0": 3.7, "HISS": 2.3, "HSE06, relaxed": 4.0}, "range_in_decades": 2.9}, "250 °C": {"prefactor_THz": 55.0, "log10_of_the_rate_per_second": {"r²SCAN": 7.6, "HSE06": 6.8, "DD-PBE0": 6.5, "HISS": 5.5, "HSE06, relaxed": 6.8}, "range_in_decades": 2.1}, "400 °C": {"prefactor_THz": 51.0, "log10_of_the_rate_per_second": {"r²SCAN": 8.9, "HSE06": 8.3, "DD-PBE0": 8.1, "HISS": 7.3, "HSE06, relaxed": 8.3}, "range_in_decades": 1.6}}}, {"hop": "the vacancy moves", "saddles_on_the_way": 2, "at_the_highest": "a rearrangement on the way", "film's_change": {"furthest_move": "O by 2.03 Å", "move_over_0.5_Å": "9 O, 2 Zn and 2 Ga", "bonds_broken": "4 In–O, 1 Ga–O and 7 Zn–O", "bonds_made": "3 In–O, 3 Ga–O and 5 Zn–O"}, "saddle": {"its_unstable_mode_moves_most": "Zn", "moving_O's_metals": "Ga at 1.90 Å (4 O), Zn at 2.05 Å (4 O), In at 2.09 Å (5 O)", "atoms_within_3.5_Å_of_the_moving_O_xyz": "O 0.00 0.00 0.00; Ga 0.72 1.74 -0.22; Zn -0.14 -0.60 -1.95; In -1.59 -1.22 0.60; Zn 2.05 -0.94 1.69; Zn -0.22 1.17 2.63; O -0.58 2.54 -1.25; O 1.48 -1.61 -1.90; O 0.54 2.46 1.47; O -1.95 -1.51 -1.73; O -0.56 -3.03 0.08; O -1.51 -0.37 2.69; O 2.46 1.76 -0.74; Zn 1.25 -3.14 -0.75", "imaginary_wavenumber_cm⁻¹": 52}, "end": {"metals_about_the_emptied_site": "InGaZn2"}, "end_over_the_start_eV": {"r²SCAN": 0.3, "HSE06": 0.48, "DD-PBE0": 0.52, "HISS": 0.74, "HSE06, relaxed": 0.47}, "barrier_eV": {"r²SCAN": 0.78, "HSE06": 0.93, "DD-PBE0": 0.96, "HISS": 1.09, "HSE06, relaxed": 0.93}, "barrier's_range_across_methods": {"eV": 0.31, "percent_of_their_mean": 33}, "zero-point_change_eV": -0.08, "other_saddles_that_slow_it": [{"over_r²SCAN's_highest_eV": {"r²SCAN": -0.07, "HSE06": 0.02, "DD-PBE0": 0.04, "HISS": 0.2}, "imaginary_wavenumber_cm⁻¹": 88, "zero-point_change_eV": -0.14, "prefactor_THz": {"100 °C": 11000.0, "250 °C": 6900.0, "400 °C": 5500.0}}], "rates": {"100 °C": {"prefactor_THz": 900.0, "log10_of_the_rate_per_second": {"r²SCAN": 4.4, "HSE06": 2.3, "DD-PBE0": 1.9, "HISS": -1.3, "HSE06, relaxed": 2.3}, "range_in_decades": 5.7}, "250 °C": {"prefactor_THz": 720.0, "log10_of_the_rate_per_second": {"r²SCAN": 7.3, "HSE06": 5.8, "DD-PBE0": 5.5, "HISS": 3.4, "HSE06, relaxed": 5.8}, "range_in_decades": 3.9}, "400 °C": {"prefactor_THz": 660.0, "log10_of_the_rate_per_second": {"r²SCAN": 8.9, "HSE06": 7.8, "DD-PBE0": 7.5, "HISS": 6.0, "HSE06, relaxed": 7.7}, "range_in_decades": 2.9}}, "notes": ["Its rates count the other saddle given too, while the barrier and the prefactor beside them are those of r²SCAN's highest alone. A height over it is from single points at both saddles, as the search left them, with spin tested only at a narrow gap. Relaxed HSE06 takes HSE06's."]}, {"hop": "the vacancy moves", "saddles_on_the_way": 1, "film's_change": {"furthest_move": "O by 2.32 Å", "move_over_0.5_Å": "4 O, 1 In and 2 Ga", "bonds_broken": "2 In–O, 1 Ga–O and 1 Zn–O", "bonds_made": "3 In–O and 1 Zn–O"}, "saddle": {"its_unstable_mode_moves_most": "O", "moving_O's_metals": "Ga at 1.82 Å (4 O), Zn at 2.22 Å (5 O), In at 2.62 Å (6 O)", "atoms_within_3.5_Å_of_the_moving_O_xyz": "O 0.00 0.00 0.00; Ga -0.30 0.41 -1.74; Zn 0.43 0.63 2.08; In 2.51 -0.07 -0.75; O 1.30 1.43 -1.88; O 0.35 -1.31 2.35; Ga -1.37 -1.63 1.74; O -1.12 -2.64 0.21; Zn 1.10 2.72 -0.28; In -2.93 0.43 -0.35; O -1.81 1.45 -1.90; O 0.48 2.54 1.56; O 2.80 0.87 1.09; O -0.42 -0.96 -3.04; O -1.40 0.97 2.97; O -3.09 -1.06 1.08", "imaginary_wavenumber_cm⁻¹": 162}, "end": {"metals_about_the_emptied_site": "InGa2"}, "end_over_the_start_eV": {"r²SCAN": 0.14, "HSE06": 0.04, "DD-PBE0": 0.03, "HISS": -0.05, "HSE06, relaxed": 0.05}, "barrier_eV": {"r²SCAN": 0.82, "HSE06": 0.87, "DD-PBE0": 0.88, "HISS": 0.95, "HSE06, relaxed": 0.86}, "barrier's_range_across_methods": {"eV": 0.13, "percent_of_their_mean": 15}, "zero-point_change_eV": -0.04, "rates": {"100 °C": {"prefactor_THz": 180.0, "log10_of_the_rate_per_second": {"r²SCAN": 3.2, "HSE06": 2.5, "DD-PBE0": 2.3, "HISS": 1.5, "HSE06, relaxed": 2.6}, "range_in_decades": 1.8}, "250 °C": {"prefactor_THz": 160.0, "log10_of_the_rate_per_second": {"r²SCAN": 6.4, "HSE06": 5.9, "DD-PBE0": 5.7, "HISS": 5.1, "HSE06, relaxed": 5.9}, "range_in_decades": 1.3}, "400 °C": {"prefactor_THz": 160.0, "log10_of_the_rate_per_second": {"r²SCAN": 8.1, "HSE06": 7.7, "DD-PBE0": 7.6, "HISS": 7.1, "HSE06, relaxed": 7.7}, "range_in_decades": 1.0}}}], "notes": ["The search ended while the defect was still finding lower forms, so few of this one's hops were tried."]}, {"charge": "0", "start": {"vacant_O_site_in_the_perfect_film": {"its_metals_(and_how_many_O_each_has)": "Ga at 1.93 Å (4 O), Zn at 2.03 Å (4 O), In at 2.19 Å (5 O), In at 2.27 Å (5 O)", "Bader_charge_e": -1.3, "electron's_potential_energy_over_the_mean_at_O_eV": -0.72}, "trapped_electrons": {"of_the_highest_filled_level": "In with 4 O has 17% (and gains 0.57 e), In with 4 O has 11% (and gains 0.35 e), Zn with 3 O has 8% (and gains 0.17 e)", "closest_of_those_metals": "In–Zn at 2.73 Å, against 3.01 in the perfect film"}}, "search": "14 relaxations at neighbouring places, 17 NEBs and 20 saddles", "ionising": "It can give electrons to the conduction band. In r²SCAN the lowest such way found has its top 0.17 eV over the start. That is only an upper bound, and has no rate, since the band lies well over its true edge at this k-point. That way is lower than any hop that was found at this charge, so in r²SCAN it would probably ionise first.", "hops": [{"hop": "the vacancy moves", "saddles_on_the_way": 2, "film's_change": {"furthest_move": "O by 3.02 Å", "move_over_0.5_Å": "4 O and 2 In", "bonds_broken": "1 In–O and 2 Ga–O", "bonds_made": "2 In–O, 1 Ga–O and 2 Zn–O"}, "saddle": {"its_unstable_mode_moves_most": "O", "moving_O's_metals": "Zn at 1.95 Å (4 O), In at 2.10 Å (5 O), In at 2.22 Å (5 O)", "atoms_within_3.5_Å_of_the_moving_O_xyz": "O 0.00 0.00 0.00; Zn 1.69 0.04 -0.98; In 0.29 -0.97 1.84; In -0.61 2.13 0.20; O 0.47 -0.39 -2.71; In -1.56 -1.21 -2.11; O -1.45 1.69 2.08; O -1.77 -1.14 2.22; O -1.03 2.28 -1.83; Ga 2.55 1.80 0.91; Ga 0.20 1.47 -2.90; O 1.22 -2.92 1.10; O 1.36 3.08 0.23; O -2.89 -1.70 -0.58; O 3.12 -1.23 -0.75; O 1.89 1.91 -2.22", "imaginary_wavenumber_cm⁻¹": 102}, "end": {"trapped_electrons": {"of_the_highest_filled_level": "Ga with 4 O has 14% (and gains 0.59 e), Zn with 3 O has 12% (and gains 0.27 e), In with 4 O has 10% (and gains 0.36 e)", "closest_of_those_metals": "Ga–Zn at 2.68 Å, against 3.20 in the perfect film"}, "metals_about_the_emptied_site": "In2GaZn"}, "end_over_the_start_eV": {"r²SCAN": 0.19, "HSE06": 0.23, "DD-PBE0": 0.23, "HISS": 0.27, "HSE06, relaxed": 0.24}, "barrier_eV": {"r²SCAN": 2.0, "HSE06": 2.38, "DD-PBE0": 2.51, "HISS": 2.88, "HSE06, relaxed": 2.37}, "barrier's_range_across_methods": {"eV": 0.88, "percent_of_their_mean": 36}, "zero-point_change_eV": -0.11, "rates": {"100 °C": {"prefactor_THz": 1200.0, "log10_of_the_rate_per_second": {"DD-PBE0": -18.9}}, "250 °C": {"prefactor_THz": 780.0, "log10_of_the_rate_per_second": {"DD-PBE0": -9.3}}, "400 °C": {"prefactor_THz": 650.0, "log10_of_the_rate_per_second": {"DD-PBE0": -4.0}}}, "notes": ["At the saddle, in r²SCAN, HSE06, HISS and relaxed HSE06, the highest filled level lies over the conduction edge or within 0.3 eV of it, so in a larger cell the band may take its electrons.", "At the saddle, in DD-PBE0 and HISS, two electrons are unpaired, though the structure was found without spin."]}, {"hop": "the O about it rearrange, while its electrons stay on the same two metals", "saddles_on_the_way": 2, "film's_change": {"furthest_move": "O by 2.14 Å", "move_over_0.5_Å": "7 O, 1 Zn, 1 Ga and 1 In", "bonds_broken": "1 In–O, 1 Ga–O and 3 Zn–O", "bonds_made": "2 In–O, 1 Ga–O and 3 Zn–O"}, "saddle": {"its_unstable_mode_moves_most": "O", "moving_O's_metals": "Ga at 1.82 Å (4 O), Zn at 1.87 Å (3 O)", "atoms_within_3.5_Å_of_the_moving_O_xyz": "O 0.00 0.00 0.00; Ga -1.31 0.76 -1.01; Zn -0.56 -1.34 1.17; Ga 0.59 0.98 2.16; O -0.17 2.13 -1.45; O 1.25 -2.16 1.11; O -0.52 2.31 1.58; Ga 1.61 1.64 -1.86; Zn 2.75 -1.01 0.56; Zn -0.25 -1.19 -2.83; O 2.37 0.73 1.87; O -2.83 1.31 -0.15; O 2.95 0.49 -1.02; O -2.00 -2.42 0.36; O 1.39 -0.01 -2.85; O -1.70 0.08 -2.69; Zn 1.09 -3.12 -0.66; Zn 0.01 3.46 0.03; In -2.50 1.60 1.85", "imaginary_wavenumber_cm⁻¹": 141}, "end": {"trapped_electrons": {"of_the_highest_filled_level": "In with 4 O has 23% (and gains 0.85 e), Zn with 3 O has 10% (and gains 0.20 e)", "closest_of_those_metals": "In–Zn at 2.61 Å, against 3.01 in the perfect film"}, "metals_about_the_emptied_site": "GaZn2"}, "end_over_the_start_eV": {"r²SCAN": 2.02, "HSE06": 2.02, "DD-PBE0": 2.01, "HISS": 2.02, "HSE06, relaxed": 2.02}, "barrier_eV": {"r²SCAN": 2.2, "HSE06": 2.25, "DD-PBE0": 2.26, "HISS": 2.31, "HSE06, relaxed": 2.25}, "barrier's_range_across_methods": {"eV": 0.12, "percent_of_their_mean": 5}, "zero-point_change_eV": 0.01, "rates": {"100 °C": {"prefactor_THz": 3.3, "log10_of_the_rate_per_second": {"r²SCAN": -17.1, "HSE06": -17.9, "DD-PBE0": -18.0, "HISS": -18.7, "HSE06, relaxed": -17.8}, "range_in_decades": 1.6}, "250 °C": {"prefactor_THz": 3.6, "log10_of_the_rate_per_second": {"r²SCAN": -8.6, "HSE06": -9.2, "DD-PBE0": -9.2, "HISS": -9.7, "HSE06, relaxed": -9.1}, "range_in_decades": 1.1}, "400 °C": {"prefactor_THz": 3.8, "log10_of_the_rate_per_second": {"r²SCAN": -3.9, "HSE06": -4.3, "DD-PBE0": -4.3, "HISS": -4.8, "HSE06, relaxed": -4.2}, "range_in_decades": 0.9}}}]}], "note_on_the_runs": "A run of rough relaxations has up to four, with the time of all and the steps of the longest.", "run_times": ["rough r²SCAN relaxations of a search, in our DFT code, 15 runs (167 atoms): 97 to 539 s each on 8 vCPUs (AMD EPYC).", "rough r²SCAN bands, with their saddles and descents, in our DFT code, 114 runs (167 atoms): 112 to 2,905 s each on 8 vCPUs (AMD EPYC, Intel Xeon).", "rough r²SCAN relaxations of a search, in our DFT code, 3 runs (167 atoms): 358 to 680 s each on 4 vCPUs (AMD EPYC, Intel Xeon).", "r²SCAN saddle search and single point, in our DFT code, 7 runs (167 atoms): 216 to 1,464 s each on 8 vCPUs (AMD EPYC, Intel Xeon).", "single points in HSE06, DD-PBE0, HISS, with the search for lower states, in our DFT code, 8 runs (167 atoms): 39 to 358 s each on one H100.", "HSE06 saddle search and single point, in our DFT code, 4 runs (167 atoms): 29 to 56 s each on one H100.", "r²SCAN relaxation and single point, in our DFT code, 5 runs (167 atoms): 226 to 511 s each on 8 vCPUs (AMD EPYC, Intel Xeon).", "HSE06 relaxation and single point, in our DFT code, 4 runs (167 atoms): 21 to 41 s each on one H100.", "the whole cell's rough r²SCAN force constants, by finite differences, in our DFT code, 6 runs (167 atoms): 173 to 204 s each on one H100.", "single points in HSE06, DD-PBE0, HISS, with the search for lower states, in our DFT code, 2 runs (167 atoms): 38 to 46 s each on one H200.", "HSE06 saddle search and single point, in our DFT code (167 atoms): 27 s on one H200.", "HSE06 relaxation and single point, in our DFT code (167 atoms): 28 s on one H200.", "the whole cell's rough r²SCAN force constants, by finite differences, in our DFT code, 2 runs (167 atoms): 162 to 172 s each on one H200.", "single points in r²SCAN, HSE06, DD-PBE0, HISS, with the search for lower states, in our DFT code, 2 runs (167 atoms): 39 to 43 s each on one H100."]}